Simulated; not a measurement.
{"series": "Adsorption of the chlorosilanes on Ge(100)-(2×1), with one H on each dimer atom", "what_changes": "the number of Cl", "about": "These values are gathered from the members' own records, and the series may have further members that aren't given here. A pair of members is compared in the methods that have both. The methods disagree on it if two put it in opposite orders, each by more than any stated margin, and it's otherwise too close to tell if one is within that margin. Signs are counted likewise. A percentage is null where the mean size is within the margin. Agreement between methods doesn't show that they're right.", "quantities": [{"quantity": "adsorption energy, in eV", "methods_and_checks": ["Plane-wave PAW DFT, with one adsorbate in a periodic slab's cell. A learned potential proposed the poses, r²SCAN+rVV10 relaxed the best, and the other functionals took its lowest structure, which they relaxed again on metals and left as it was elsewhere, so another form may be lower in them. Each value is for the lowest structure found in which the adsorbate stays whole, counted from the clean slab and the free adsorbate, and is negative for binding. A member that reacted in every start, or in effect in its lowest structure, is missing. Reactions weren't searched for and no barrier was calculated, so a member with no remark on a lower product may be only metastable too. Members can also differ in their cell, as each one's coverage shows, and unlike surfaces in their slab's thickness and in how fully they're ended."], "members": [{"member": "SiH4", "note": "0.8 per nm²; no bond to the surface; its class is unchecked against measurements", "r²SCAN+rVV10": -0.21, "rev-vdW-DF2": -0.2, "RPBE-D3": -0.19, "HSE06-D3": -0.32, "ωB97M-V": -0.28}, {"member": "SiH2Cl2", "note": "0.8 per nm²; no bond to the surface; its class is unchecked against measurements", "r²SCAN+rVV10": -0.31, "rev-vdW-DF2": -0.26, "RPBE-D3": -0.27, "HSE06-D3": -0.44, "ωB97M-V": -0.41}, {"member": "SiHCl3", "note": "0.8 per nm²; no bond to the surface; its class is unchecked against measurements", "r²SCAN+rVV10": -0.32, "rev-vdW-DF2": -0.27, "RPBE-D3": -0.29, "HSE06-D3": -0.47, "ωB97M-V": -0.42}, {"member": "SiCl4", "note": "0.8 per nm²; no bond to the surface; its class is unchecked against measurements", "r²SCAN+rVV10": -0.34, "rev-vdW-DF2": -0.29, "RPBE-D3": -0.32, "HSE06-D3": -0.5, "ωB97M-V": -0.44}], "agreement": {"margin": 0.05, "all methods": {"on_each_member's_sign": {"agree": 4, "disagree": 0}, "on_each_pair's_order": {"agree": 3, "disagree": 0, "too_close_to_tell": 3}}, "rev-vdW-DF2 against r²SCAN+rVV10": {"on_each_member's_sign": {"agree": 4, "disagree": 0}, "on_each_pair's_order": {"agree": 3, "disagree": 0, "too_close_to_tell": 3}, "mean_difference": 0.04, "mean_absolute_difference_as_percent_of_the_mean_size": 13.6, "mean_absolute_difference_in_changes_between_members_as_percent_of_their_mean_size": 30.0}, "RPBE-D3 against r²SCAN+rVV10": {"on_each_member's_sign": {"agree": 4, "disagree": 0}, "on_each_pair's_order": {"agree": 3, "disagree": 0, "too_close_to_tell": 3}, "mean_difference": 0.0275, "mean_absolute_difference_as_percent_of_the_mean_size": 9.3, "mean_absolute_difference_in_changes_between_members_as_percent_of_their_mean_size": 17.5}, "HSE06-D3 against r²SCAN+rVV10": {"on_each_member's_sign": {"agree": 4, "disagree": 0}, "on_each_pair's_order": {"agree": 3, "disagree": 0, "too_close_to_tell": 3}, "mean_difference": -0.137, "mean_absolute_difference_as_percent_of_the_mean_size": 46.6, "mean_absolute_difference_in_changes_between_members_as_percent_of_their_mean_size": 42.5}, "ωB97M-V against r²SCAN+rVV10": {"on_each_member's_sign": {"agree": 4, "disagree": 0}, "on_each_pair's_order": {"agree": 3, "disagree": 0, "too_close_to_tell": 3}, "mean_difference": -0.0925, "mean_absolute_difference_as_percent_of_the_mean_size": 31.4, "mean_absolute_difference_in_changes_between_members_as_percent_of_their_mean_size": 22.5}}}]}